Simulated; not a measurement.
{"series": "Ordered monolayers: R–PO(OH)₂ → RPO₃* + H₂; bare Co(0001); 3.17 molecules per nm²", "what_changes": "the tail", "about": "These values are gathered from the members' own records, and the series may have further members that aren't given here. A pair of members is compared in the methods that have both. The methods disagree on it if two put it in opposite orders, each by more than any stated margin, and it's otherwise too close to tell if one is within that margin. Signs are counted likewise. A percentage is null where the mean size is within the margin. Agreement between methods doesn't show that they're right.", "quantities": [{"quantity": "the energy of the equation, per molecule, in eV", "methods_and_checks": ["Plane-wave PAW DFT in VASP 6.6.1, at 0 K with no vibrations. rev-vdW-DF2 relaxed the structures, and r²SCAN+rVV10, optB88-vdW and BEEF-vdW are single points on those. These calculations missed our marks against measured monolayers, as their changes of work function are off by 69 to 87%, mostly too negative, and their energies are unchecked. A second, harder search of 55 random layers found a packing over 0.1 eV lower for 3 of them, by up to 0.3 eV (16%). It moved their changes of work function, which depend strongly on the packing, by about 0.14 eV (12%) on average, and by up to 1.6 eV."], "members": [{"member": "R = butyl", "rev-vdW-DF2": -1.6, "r²SCAN+rVV10": -1.87, "optB88-vdW": -1.83, "BEEF-vdW": -1.03}, {"member": "R = phenyl", "note": "A ring has leant over, and binds the metal through its own carbons, so its values are unlike an upright layer's, which in BEEF-vdW is often the lower.", "rev-vdW-DF2": -1.65, "r²SCAN+rVV10": -1.73, "optB88-vdW": -1.69, "BEEF-vdW": -0.52}, {"member": "R = octyl", "rev-vdW-DF2": -1.78, "r²SCAN+rVV10": -2.07, "optB88-vdW": -2.14, "BEEF-vdW": -1.18}, {"member": "R = 1H,1H,2H,2H-perfluorodecyl", "rev-vdW-DF2": -1.92, "r²SCAN+rVV10": -2.4, "optB88-vdW": -2.53, "BEEF-vdW": -1.61}, {"member": "R = dodecyl", "rev-vdW-DF2": -2.09, "r²SCAN+rVV10": -2.21, "optB88-vdW": -2.59, "BEEF-vdW": -1.48}, {"member": "R = octadecyl", "rev-vdW-DF2": -2.65, "r²SCAN+rVV10": -2.98, "optB88-vdW": -3.37, "BEEF-vdW": -1.65}], "agreement": {"margin": 0.1, "all methods": {"on_each_member's_sign": {"agree": 6, "disagree": 0}, "on_each_pair's_order": {"agree": 12, "disagree": 1, "too_close_to_tell": 2}}, "r²SCAN+rVV10 against rev-vdW-DF2": {"on_each_member's_sign": {"agree": 6, "disagree": 0}, "on_each_pair's_order": {"agree": 13, "disagree": 1, "too_close_to_tell": 1}, "mean_difference": -0.262, "mean_absolute_difference_as_percent_of_the_mean_size": 13.4, "mean_absolute_difference_in_changes_between_members_as_percent_of_their_mean_size": 39.5}, "optB88-vdW against rev-vdW-DF2": {"on_each_member's_sign": {"agree": 6, "disagree": 0}, "on_each_pair's_order": {"agree": 13, "disagree": 0, "too_close_to_tell": 2}, "mean_difference": -0.41, "mean_absolute_difference_as_percent_of_the_mean_size": 21.0, "mean_absolute_difference_in_changes_between_members_as_percent_of_their_mean_size": 69.7}, "BEEF-vdW against rev-vdW-DF2": {"on_each_member's_sign": {"agree": 6, "disagree": 0}, "on_each_pair's_order": {"agree": 12, "disagree": 1, "too_close_to_tell": 2}, "mean_difference": 0.703, "mean_absolute_difference_as_percent_of_the_mean_size": 36.1, "mean_absolute_difference_in_changes_between_members_as_percent_of_their_mean_size": 80.5}}}, {"quantity": "the change of work function, in eV", "methods_and_checks": ["Plane-wave PAW DFT in VASP 6.6.1, at 0 K with no vibrations. rev-vdW-DF2 relaxed the structures, and r²SCAN+rVV10, optB88-vdW and BEEF-vdW are single points on those. These calculations missed our marks against measured monolayers, as their changes of work function are off by 69 to 87%, mostly too negative, and their energies are unchecked. A second, harder search of 55 random layers found a packing over 0.1 eV lower for 3 of them, by up to 0.3 eV (16%). It moved their changes of work function, which depend strongly on the packing, by about 0.14 eV (12%) on average, and by up to 1.6 eV."], "members": [{"member": "R = butyl", "rev-vdW-DF2": -1.33, "r²SCAN+rVV10": -1.39, "optB88-vdW": -1.26, "BEEF-vdW": -1.14}, {"member": "R = phenyl", "note": "A ring has leant over, and binds the metal through its own carbons, so its values are unlike an upright layer's, which in BEEF-vdW is often the lower.", "rev-vdW-DF2": -0.34, "r²SCAN+rVV10": -0.37, "optB88-vdW": -0.29, "BEEF-vdW": -0.13}, {"member": "R = octyl", "rev-vdW-DF2": -1.46, "r²SCAN+rVV10": -1.55, "optB88-vdW": -1.39, "BEEF-vdW": -1.26}, {"member": "R = 1H,1H,2H,2H-perfluorodecyl", "rev-vdW-DF2": -0.07, "r²SCAN+rVV10": -0.13, "optB88-vdW": -0.01, "BEEF-vdW": 0.15}, {"member": "R = dodecyl", "rev-vdW-DF2": -1.06, "r²SCAN+rVV10": -1.09, "optB88-vdW": -1.01, "BEEF-vdW": -0.85}, {"member": "R = octadecyl", "rev-vdW-DF2": -1.44, "r²SCAN+rVV10": -1.52, "optB88-vdW": -1.37, "BEEF-vdW": -1.25}], "agreement": {"margin": 0.3, "all methods": {"on_each_member's_sign": {"agree": 4, "disagree": 0, "too_close_to_tell": 2}, "on_each_pair's_order": {"agree": 10, "disagree": 0, "too_close_to_tell": 5}}, "r²SCAN+rVV10 against rev-vdW-DF2": {"on_each_member's_sign": {"agree": 5, "disagree": 0, "too_close_to_tell": 1}, "on_each_pair's_order": {"agree": 10, "disagree": 0, "too_close_to_tell": 5}, "mean_difference": -0.0583, "mean_absolute_difference_as_percent_of_the_mean_size": 6.1, "mean_absolute_difference_in_changes_between_members_as_percent_of_their_mean_size": 4.3}, "optB88-vdW against rev-vdW-DF2": {"on_each_member's_sign": {"agree": 4, "disagree": 0, "too_close_to_tell": 2}, "on_each_pair's_order": {"agree": 10, "disagree": 0, "too_close_to_tell": 5}, "mean_difference": 0.0617, "mean_absolute_difference_as_percent_of_the_mean_size": 6.5, "mean_absolute_difference_in_changes_between_members_as_percent_of_their_mean_size": 1.6}, "BEEF-vdW against rev-vdW-DF2": {"on_each_member's_sign": {"agree": 4, "disagree": 0, "too_close_to_tell": 2}, "on_each_pair's_order": {"agree": 10, "disagree": 0, "too_close_to_tell": 5}, "mean_difference": 0.203, "mean_absolute_difference_as_percent_of_the_mean_size": 21.4, "mean_absolute_difference_in_changes_between_members_as_percent_of_their_mean_size": 2.1}}}]}